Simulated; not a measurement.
{"formula": "FrBrCl", "space_group": "I4/mmm", "property": "effective masses", "method": {"name": "r²SCAN+rVV10 without spin–orbit coupling or phonons, as the bare bands' conductivity masses, averaged over each edge's carriers at 300 K", "program": "The DFT code and BoltzTraP2 26.3.1", "known_error": "In our tests against HSE06 with spin–orbit coupling, r²SCAN's mean masses were 8% off for the electrons of 12 semiconductors and 13% off for the holes of nine, which were mostly too light."}, "notes": ["A carrier's mass is the harmonic mean over directions.", "The distance to the next band is the least at one k-point, among the states within 0.1 eV of the edge.", "Spin–orbit coupling on its heavy atoms can change the masses markedly.", "Coordinates of k are in the reciprocal axes of the conventional cell.", "The remaining notes are on the crystal's structure and ground state.", "Nearly all the compounds of Fr from which the hull is built are copies of like elements' compounds, so a missing competing phase is likelier than usual.", "The gap of a halide in r²SCAN+rVV10 is typically 25 to 35% too narrow, by our tests."], "values": {"electron_mass_mₑ": 1.9, "electron_masses_by_direction_mₑ": {"in the ab plane": 7.4, "along c": 0.77}, "electron_density_of_states_mass_mₑ": 2.6, "effective_density_of_conduction_states_at_300_K_per_cm3": 1.1e+20, "conduction_bottom_at": "zone-boundary point k = (0, 0, 1)", "distance_to_the_next_conduction_band_eV": 2.28, "hole_mass_mₑ": 1.7, "hole_masses_by_direction_mₑ": {"in the ab plane": 14, "along c": 0.61}, "hole_density_of_states_mass_mₑ": 6.1, "effective_density_of_valence_states_at_300_K_per_cm3": 3.8e+20, "valence_top_at": "near k = (0.14, 0, 1)", "distance_to_the_next_valence_band_eV": 0.06}, "structure": {"cell": {"a": 4.824, "c": 21.459}, "sites": [["Fr", "4e", 0, 0, 0.1498], ["Br", "4e", 0, 0, 0.4429], ["Cl", "4e", 0, 0, 0.3113]], "relaxed_in": "r²SCAN+rVV10", "starting_structure": "a guess, made by putting other elements into another crystal's structure, with its cell estimated from like compounds, by learned potentials and a fit to DFT's volumes"}, "ground_state": {"method": "r²SCAN+rVV10", "program": "dft", "energy_above_hull_meV_per_atom": 23, "magnetic_order": "none"}, "notes_on_the_results": {"notes": ["The valence band comes within 0.02 eV of its top at the zone-boundary point k = (0, 0, 1) too.", "The remaining notes are on the crystal's structure and ground state.", "The crystal's relaxation began in space group C2/m with 6 atoms in the primitive cell, and ended within 0.03 Å of the higher symmetry of space group I4/mmm."]}, "run_times": {"this_property": ["r²SCAN+rVV10 single point with band energies, 2 runs (6 atoms, 48 k-points): 26 s (bands at 1 k-point) and 28 s (bands at 62 k-points) on 4 vCPUs (Intel Xeon).", "r²SCAN+rVV10 single point with band energies, 4 runs (6 atoms, 48 k-points): from 9 s (bands at 281 k-points) to 25 s (bands at 260 k-points) on 16 vCPUs, summing to 57 s.", "BoltzTraP2, band interpolation and Boltzmann transport (6 atoms, 6 bands, 583 irreducible k-points): 6 s on 4 vCPUs (Intel Xeon).", "Together these used 19 vCPU-minutes."]}}